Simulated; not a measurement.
{"formula": "Cs2LiCmAt6", "space_group": "Fm-3m", "property": "magnetic ground state among collinear orders", "method": {"name": "r²SCAN+rVV10", "program": "dft", "known_error": "On compounds of Ce, Yb and the actinides in our tests, it told rightly whether a magnet has a net moment or is an antiferromagnet in 29 of 41, and gave moments to 30 of 43 that have no magnetic order."}, "notes": ["The moments are spins alone, and a site's is that within a sphere whose radius is about 0.4 of its atom's shortest bond.", "The values with spin–orbit coupling rest on a further run, with no atom moved and the spins started along c. All the others leave it out.", "Nearly all the compounds of At and Cm from which the hull is built are copies of like elements' compounds, so a missing competing phase is likelier than usual.", "Spin–orbit coupling, left out unless a result names it, is strong in At. In our r²SCAN tests it raised four astatides' formation energies by 0.2 eV per At atom, lowered KAtF₄'s by as much, and narrowed the astatides' gaps by up to 0.9 eV.", "The gap in r²SCAN+rVV10 is typically 20 to 30% too narrow, by our tests.", "With spin–orbit coupling a gap in r²SCAN+rVV10 is usually too narrow, so it needn't be nearer the real one than the gap without."], "caution": "Some of these results are doubtful; see the notes after them.", "structure": {"cell": {"a": 12.274}, "sites": [["Cs", "8c", 0.25, 0.25, 0.25], ["Li", "4a", 0, 0, 0], ["Cm", "4b", 0.5, 0.5, 0.5], ["At", "24e", 0.2448, 0, 0]], "relaxed_in": "r²SCAN+rVV10", "starting_structure": "a guess, made by putting other elements into another crystal's structure, with its cell estimated from like compounds, by learned potentials and a fit to DFT's volumes"}, "values": {"magnetic_order": "antiferromagnetic", "kind_of_order_is_decided_in_this_method": false, "net_moment_μB_per_formula_unit": 0.0, "site_moments_μB": {"Cm": [6.83, -6.83]}, "with_spin_orbit": {"sizes_of_spin_moments_μB": {"Cm": 6.67}}, "without_it_on_the_same_k_points": {"sizes_of_spin_moments_μB": {"Cm": 6.83}}, "list_of_orders": [{"order": "the ground state's order (spins opposed in 2/3 of the Cm–Cm pairs at 8.68 Å)", "energy_meV_per_magnetic_atom": -0.7}, {"order": "spins opposed in half of the Cm–Cm pairs at 8.68 Å", "energy_meV_per_magnetic_atom": -0.4}, {"order": "parallel spins", "energy_meV_per_magnetic_atom": 0}]}, "ground_state": {"method": "r²SCAN+rVV10", "program": "dft", "energy_above_hull_meV_per_atom": 13}, "notes_on_the_results": {"notes": ["By their coarse meshes of k-points, the list's energies can be several meV off.", "The magnetic order is undecided, since the lowest states are too close to rank with confidence. One of them has a net moment of 7.0 μB per formula unit, and the values are for another. Spins are opposed in 2/3 of the Cm–Cm pairs at 8.68 Å and in none at 12.27 Å. The spins form alternating (100) layers, 6.1 Å apart. With its spins parallel, the net moment is 7.00 μB per formula unit, which counts the spin outside the spheres too. The spins lie 8.7 Å or more apart and hardly couple, so they would be paramagnetic at all but the lowest temperatures.", "This is the lowest state found from three collinear starts. The list's distances and energies, per Cm, are from rougher runs with fewer k-points, on the structure relaxed from parallel spins. With the full k-points, and relaxed only where that promised a gain, this state lies 0.4 meV per Cm below parallel spins. Relaxing this order promised next to no gain, so its structure is the one to which the parallel start relaxed.", "The ground state's band edges weren't searched for again with spin–orbit coupling, so its gap with that may be too wide."]}}